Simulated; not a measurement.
{"property": "nucleation of a metal on a surface: a small cluster, flat against heaped", "metal": "Ag", "atoms": 4, "substrate": "bare InP(110)", "series": ["Ag clusters on bare InP(110), by the number of atoms", "Clusters of 4 atoms on bare InP(110), by the metal", "Clusters of 4 Ag atoms, by the substrate"], "slab": "The slab was cut from the bulk crystal, with 5 atomic layers and a bare, relaxed back. The lowest 2 are held. Its cell has 60 atoms.", "method": "Plane-wave PAW DFT, with a dipole correction, a 2×2 k-mesh shifted off Γ and 0.03 eV of Gaussian smearing, from which the energies are extrapolated to none. r²SCAN+rVV10 (cutoff 450 eV) chose the structures. PBEsol (420 eV) and rev-vdW-DF2 (420 eV) relaxed those again wherever they give a value, with no wider search. All are on r²SCAN+rVV10's lattice. HSE06+D3(BJ) (420 eV) gives single points on r²SCAN+rVV10's structures. In the DFT code each final energy had a search for lower electronic states with collinear spins, which doesn't try every magnetic order. There is no spin–orbit, zero-point or thermal term, and no vibrations were calculated. The free atom is in each method's lowest state, which needn't be the real atom's.", "search": "The learned potentials PET-MAD-S v1.6.0 and PET-OMat-S v1.0.0 (with D3) and a third one relaxed 450 random, grown and altered starts, and any that split or came within 4.3 Å of its periodic image was dropped. r²SCAN+rVV10 at 450 eV on a 1×1 k-mesh shifted off Γ began to relax 16 of their low structures, and went on with 5, of which 3 had the full settings. A potential also chose some of the relaxations' steps, but every structure here ends on DFT's own forces (at most 0.06 eV/Å, or 0.08 in the other relaxed methods).", "definitions": "A cluster is heaped if an atom sits on top of others, or stands over 1.2 Å above one and clearly further from the slab, so an upright one counts. Any other is called flat, and can be tilted, puckered or even three-dimensional. Either may be a saddle. One under which a bond of the slab has parted counts apart, as reacted. Reactions, alloying and defects weren't searched for. But for their difference, the energies are of the lower of flat and heaped, and a positive binding is a gain.", "known_errors": "This method missed our own marks against measurements. In r²SCAN+rVV10, dimers' binding on metals had a median error of 47% (0.09 eV; always guessing the measured median gives 34%), too strong in 6 of 14, with the right sign in 10 of 11 changes over 0.1 eV. Lone atoms' binding, nearly all on metals, had a median error of 26% (0.53 eV; always guessing the measured median gives 15%), too strong in 21 of 26, with the right sign in 48 of 62 changes over 0.1 eV. Whether the flat cluster of six is the lower gave the observed wetting in 50 of 59 pairs, and wrongly said 'wets' in 9 and 'does not wet' in 0, while guessing that metals alone are wetted gets 50. No nitride, silica or passivated face was among these. A search of twice the effort from another seed, on 25 random pairs of this sort, ended over 0.1 eV lower for 8 of 129 structures and as much higher for 1 (by at most 1.2 eV, or 11% of that one's binding against free atoms). It found 6 forms that the first hadn't, and missed 3. With a denser mesh (and a metal one layer thicker) or a wider sheet, the binding per atom of 12 clusters of four against free atoms moved by at most 0.09 eV (2%). Heaped less flat moved by at most 0.11 eV (10% of its mean size), but for one case whose new search missed the lowest heap, by 2.0 eV.", "doubts": ["Some of these results are doubtful; see the notes after them."], "note": "Its flat form's atoms differ in height by 1.0 Å, so that form isn't a level layer. Its heaped form reaches 2.8 Å deeper than the flat one, into the surface or a hollow of it, and so isn't a mound on top.", "energies_eV": {"heaped less flat, for the whole cluster (positive if flat is lower)": {"r²SCAN+rVV10": -0.04, "PBEsol": -0.2, "rev-vdW-DF2": -0.02, "HSE06+D3(BJ)": -0.1}, "binding per atom, against lone adatoms": {"r²SCAN+rVV10": 0.54, "PBEsol": 0.57, "rev-vdW-DF2": 0.49, "HSE06+D3(BJ)": 0.59}, "binding of the last atom, against a lone adatom": {"r²SCAN+rVV10": 0.9, "PBEsol": 0.98, "rev-vdW-DF2": 0.77}, "energy per atom over the bulk metal": {"r²SCAN+rVV10": 0.68, "PBEsol": 0.57, "rev-vdW-DF2": 0.57}, "binding per atom, against free atoms": {"r²SCAN+rVV10": 2.49, "PBEsol": 2.52, "rev-vdW-DF2": 2.19, "HSE06+D3(BJ)": 2.37}, "binding against two clusters, of 2 and 2 atoms": {"r²SCAN+rVV10": 0.1, "PBEsol": 0.28, "rev-vdW-DF2": 0.05, "HSE06+D3(BJ)": 0.07}}, "agreement_on_the_sign": {"heaped less flat, for the whole cluster (positive if flat is lower)": "too close to tell, as a value is within 0.05 eV of zero", "binding per atom, against lone adatoms": "all 4 methods agree"}, "structures_in_r²SCAN+rVV10": {"surface_cell_ang": [[12.49, 0.0], [0.0, 11.77]], "flat": {"shape": "planar", "raised_atoms": 0, "distances_between_neighbours_ang": [2.65, 2.71, 2.77, 2.83], "each_atom's_nearest_in_the_slab_ang": ["P 2.47", "P 2.46, In 2.73", "P 2.60, In 2.92", "In 2.71, P 2.77"], "heights_over_the_clean_slab's_highest_atom_but_H_ang": [1.01, 0.94, 1.03, 1.97], "largest_move_of_a_slab_atom_but_H_ang": 0.74, "bader_charge_e": 0.16, "atoms'_Hirshfeld_moments_muB": [0.0, 0.0, 0.0, 0.0], "moment_of_the_cell_muB": 0.0, "highest_filled_and_lowest_empty_level_on_the_mesh_from_the_vacuum_eV": [-4.91, -3.43], "binding_within_the_cluster_lifted_off_and_frozen_eV": 4.57, "binding_of_that_frozen_cluster_to_the_slab_eV": 5.36, "distance_to_its_periodic_image_ang": 6.9, "atoms_from_its_middle_ang": ["Ag -0.38 -0.45 -0.23", "Ag -3.08 -0.59 -0.30", "Ag 2.46 -0.56 -0.21", "Ag 1.00 1.60 0.73"], "nearest_slab_atoms_ang": ["P -4.25 -2.52 -1.29", "P -0.12 -2.62 -1.37", "P 3.96 -2.40 -1.26", "In 2.11 1.92 -1.72", "In -2.03 1.73 -1.29", "P 0.00 3.30 -1.21"]}, "heaped": {"shape": "planar", "raised_atoms": 1, "distances_between_neighbours_ang": [2.77, 2.77, 3.43], "each_atom's_nearest_in_the_slab_ang": ["P 2.53, P 2.62, P 2.63, P 2.86, In 2.87", "P 2.50, In 2.69", "P 2.50, In 2.69", "P 2.62, In 2.93, In 2.93"], "heights_over_the_clean_slab's_highest_atom_but_H_ang": [-1.87, 0.95, 0.96, 0.95], "largest_move_of_a_slab_atom_but_H_ang": 0.88, "bader_charge_e": 0.21, "atoms'_Hirshfeld_moments_muB": [0.0, 0.0, 0.0, 0.0], "moment_of_the_cell_muB": 0.0, "highest_filled_and_lowest_empty_level_on_the_mesh_from_the_vacuum_eV": [-5.05, -3.61], "binding_within_the_cluster_lifted_off_and_frozen_eV": 2.99, "binding_of_that_frozen_cluster_to_the_slab_eV": 6.99, "distance_to_its_periodic_image_ang": 7.1, "atoms_from_its_middle_ang": ["Ag 0.00 1.75 -2.12", "Ag -2.71 -0.78 0.71", "Ag 2.71 -0.78 0.71", "Ag 0.00 -0.19 0.71"], "nearest_slab_atoms_ang": ["P 4.12 -2.60 -0.27", "P -4.12 -2.60 -0.27", "P 0.00 3.34 -0.15", "P 0.00 -2.61 -0.29", "P -2.08 0.21 -2.53", "P 2.08 0.21 -2.53", "In 2.09 1.72 -0.07", "In -2.09 1.72 -0.07", "P 0.00 3.14 -4.61", "In 0.01 4.61 -2.39", "In 0.00 -1.33 -2.60", "In -2.11 1.63 -4.63", "In 2.12 1.63 -4.63"]}}, "states_in_HSE06+D3(BJ)": {"flat": {"moment_of_the_cell_muB": 0.0, "highest_filled_and_lowest_empty_level_on_the_mesh_from_the_vacuum_eV": [-4.99, -3.19]}, "heaped": {"moment_of_the_cell_muB": 0.0, "highest_filled_and_lowest_empty_level_on_the_mesh_from_the_vacuum_eV": [-5.16, -3.4]}, "clean slab": {"band_edges_from_the_vacuum_on_a_2x2_mesh_through_Gamma_eV": [-5.6, -3.9]}, "D3's_part_of_heaped_less_flat_which_can_jump_with_coordination_eV": -0.25}, "lone_adatom": {"binding_against_the_free_atom_eV": {"r²SCAN+rVV10": 1.96, "PBEsol": 1.95, "rev-vdW-DF2": 1.7, "HSE06+D3(BJ)": 1.78}, "in_r²SCAN+rVV10": {"each_atom's_nearest_in_the_slab_ang": ["P 2.66, P 2.70, In 2.82"], "heights_over_the_clean_slab's_highest_atom_but_H_ang": [0.6], "largest_move_of_a_slab_atom_but_H_ang": 0.48, "bader_charge_e": 0.13, "atoms'_Hirshfeld_moments_muB": [0.3], "moment_of_the_cell_muB": 1.0, "highest_filled_and_lowest_empty_level_on_the_mesh_from_the_vacuum_eV": [-4.81, -4.2]}}, "free_atom's_unpaired_electrons": {"r²SCAN+rVV10": 1.0, "PBEsol": 1.0, "rev-vdW-DF2": 1.0, "HSE06+D3(BJ)": 1.0}, "bulk_metal_cohesive_energy_eV": {"r²SCAN+rVV10": 3.17, "PBEsol": 3.09, "rev-vdW-DF2": 2.77}, "clean_slab_in_r²SCAN+rVV10": {"band_edges_from_the_vacuum_on_a_2x2_mesh_through_Gamma_eV": [-5.41, -4.07]}, "other_runs": "Those of the lone adatom, the clean slab and the other references are in this pair's record of two atoms, and each smaller cluster's in its own.", "notes_on_the_results": {"doubts": ["An atom of the heaped cluster lies 1.9 Å below the slab's highest atom but H, and so in the surface or a hollow of it.", "The lowest clusters of 2 and 3 lie at another depth than this size's, by over 1.5 Å. So a binding that counts from such a one includes a change of place, and can be large and of either sign."]}, "run_times": ["relaxations with a learned potential, and not DFT, 5 runs (64 atoms): 1 to 14 s each on one shared H100.", "search for a cluster's structures on the learned potential PET-MAD-S v1.6.0 (64 atoms): 211 s on 8 vCPUs (Intel Xeon).", "search for a cluster's structures on the learned potential PET-OMat-S v1.0.0 (64 atoms): 329 s on 8 vCPUs (AMD EPYC).", "r²SCAN+rVV10 points of a first look at a cluster, in the DFT code, 7 runs (64 atoms): 117 to 557 s each on 8 vCPUs (AMD EPYC 9755, Intel Xeon).", "r²SCAN+rVV10 points of a first look at a cluster (first steps chosen on PET-MAD-S v1.6.0, corrected to them), in the DFT code, 4 runs (64 atoms): 160 to 333 s each on 8 vCPUs (AMD EPYC 9755, Intel Xeon).", "r²SCAN+rVV10 points of a first look at a cluster (first steps chosen on PET-OMat-S v1.0.0, corrected to them), in the DFT code, 5 runs (64 atoms): 166 to 395 s each on 8 vCPUs (AMD EPYC 9755, Intel Xeon).", "r²SCAN+rVV10 points that relax a cluster, in the DFT code, 2 runs (64 atoms): 39 to 43 s each on 8 vCPUs (AMD EPYC 9755).", "r²SCAN+rVV10 points that relax a cluster (first steps chosen on PET-OMat-S v1.0.0, corrected to them), in the DFT code (64 atoms): 386 s on 8 vCPUs (AMD EPYC 9755).", "r²SCAN+rVV10 points that relax a cluster, with the search for lower states (first steps chosen on PET-MAD-S v1.6.0, corrected to them), in the DFT code (64 atoms): 241 s on 16 vCPUs (Intel Xeon 6975P-C).", "r²SCAN+rVV10 points that relax a cluster, with the search for lower states, in the DFT code, 2 runs (64 atoms): 185 to 307 s each on 16 vCPUs (Intel Xeon 6975P-C).", "PBEsol points that relax a cluster, with the search for lower states (first steps chosen on PET-MAD-S v1.6.0, corrected to them), in the DFT code (64 atoms): 179 s on 16 vCPUs (Intel Xeon Platinum 8488C).", "rev-vdW-DF2 points that relax a cluster, with the search for lower states (first steps chosen on PET-MAD-S v1.6.0, corrected to them), in the DFT code (64 atoms): 99 s on 16 vCPUs (Intel Xeon).", "HSE06+D3(BJ) single point of a cluster on its slab, with the search for lower states, in the DFT code, 2 runs (64 atoms): 1,138 to 1,281 s each on 32 vCPUs (AMD EPYC 9755).", "r²SCAN+rVV10 single points of a cluster lifted off its slab, with the search for lower states, in the DFT code, 2 runs (4 atoms): 97 to 142 s each on 8 vCPUs (AMD EPYC 9755).", "PBEsol points that relax a cluster, with the search for lower states, in the DFT code (64 atoms): 73 s on 16 vCPUs (Intel Xeon).", "rev-vdW-DF2 points that relax a cluster, with the search for lower states, in the DFT code (64 atoms): 87 s on 16 vCPUs (AMD EPYC)."]}